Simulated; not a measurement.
{"material": "Ni2NbAl", "structure_type": "Heusler", "space_group": "Fm-3m (225)", "method": "Plane-wave PAW DFT, on a perfect, fully ordered crystal. r²SCAN, PBEsol and RPBE each relaxed it at 0 K within its space group, and searched its primitive cell for a lower electronic or magnetic state. Each keeps its own lattice. The main method is r²SCAN, whose lattice and moments any further method takes, with no such search. Spin–orbit coupling is left out unless it's named. The values are thermal means at 295 K over the interpolated bands' Fermi surface, of both spins. ρλ is the resistivity times the mean free path if every state has the same path, and at equal specularity and reflection a lower one usually means that walls and grain boundaries cost less. Its mean is that of the mean conductivity. The ballistic conductance is per area of the named plane. Sheets are counted in the double-zone scheme where the space group sticks bands together. A separate HSE06 run did search for a lower state, and the doubts give its result. These values have no lab check of their own.", "conventional_cell_by_method": {"r²SCAN": {"a_A": 5.9484}, "PBEsol": {"a_A": 5.9265}, "RPBE": {"a_A": 6.0362}}, "primitive_cell_in_r²SCAN": {"vectors_A": [[0.0, 2.9742, 2.9742], [2.9742, 0.0, 2.9742], [2.9742, 2.9742, 0.0]], "fractional_sites": [["Al", 0.0, 0.0, 0.0], ["Nb", 0.5, 0.5, 0.5], ["Ni", 0.75, 0.75, 0.75], ["Ni", 0.25, 0.25, 0.25]]}, "doubts": ["Some of these results are doubtful; see the notes after them."], "by_method": {"r²SCAN": {"rho_lambda_1e-16_ohm_m2": 12.6, "ballistic_conductance_1e15_S_m2": {"(001)": 0.565, "(110)": 0.595, "(111)": 0.62, "mean over all planes": 0.597}, "area_of_both_spins_per_A2": 24.3, "mean_speed_1e5_m_s": 3.89, "states_per_eV_and_atom": 0.535}, "PBEsol": {"rho_lambda_1e-16_ohm_m2": 12.6, "ballistic_conductance_1e15_S_m2": {"(001)": 0.566, "(110)": 0.595, "(111)": 0.617, "mean over all planes": 0.595}, "area_of_both_spins_per_A2": 24.3, "mean_speed_1e5_m_s": 3.67, "states_per_eV_and_atom": 0.561}, "RPBE": {"rho_lambda_1e-16_ohm_m2": 13.0, "ballistic_conductance_1e15_S_m2": {"(001)": 0.549, "(110)": 0.576, "(111)": 0.599, "mean over all planes": 0.577}, "area_of_both_spins_per_A2": 23.5, "mean_speed_1e5_m_s": 3.54, "states_per_eV_and_atom": 0.596}, "r²SCAN with spin–orbit coupling": {"rho_lambda_1e-16_ohm_m2": 12.6, "ballistic_conductance_1e15_S_m2": {"(001)": 0.565, "(110)": 0.595, "(111)": 0.62, "mean over all planes": 0.597}, "area_of_both_spins_per_A2": 24.3, "mean_speed_1e5_m_s": 3.88, "states_per_eV_and_atom": 0.536}, "LAK": {"rho_lambda_1e-16_ohm_m2": 12.6, "ballistic_conductance_1e15_S_m2": {"(001)": 0.565, "(110)": 0.594, "(111)": 0.62, "mean over all planes": 0.597}, "area_of_both_spins_per_A2": 24.3, "mean_speed_1e5_m_s": 3.86, "states_per_eV_and_atom": 0.535}, "TASK": {"rho_lambda_1e-16_ohm_m2": 12.6, "ballistic_conductance_1e15_S_m2": {"(001)": 0.563, "(110)": 0.594, "(111)": 0.62, "mean over all planes": 0.596}, "area_of_both_spins_per_A2": 24.3, "mean_speed_1e5_m_s": 4.07, "states_per_eV_and_atom": 0.51}, "HSE06": {"rho_lambda_1e-16_ohm_m2": 13.7, "ballistic_conductance_1e15_S_m2": {"(001)": 0.515, "(110)": 0.546, "(111)": 0.569, "mean over all planes": 0.547}, "area_of_both_spins_per_A2": 22.3, "mean_speed_1e5_m_s": 5.27, "states_per_eV_and_atom": 0.355}}, "mean_rho_lambda": {"range_across_methods_as_percent_of_their_mean": 8.9, "over_copper's_in_the_same_functional": {"r²SCAN": 1.91, "PBEsol": 1.93, "RPBE": 1.88, "r²SCAN with spin–orbit coupling": 1.91, "LAK": 1.91, "TASK": 1.91, "HSE06": 2.08}}, "sheets_in_r²SCAN_at_0_K_with_at_least_1_percent_of_the_area": [{"copies": 3, "form": "closed, around electrons", "percent_of_the_area": 41.0, "mean_speed_1e5_m_s": 4.59}, {"copies": 12, "form": "closed, around holes", "percent_of_the_area": 59.0, "mean_speed_1e5_m_s": 3.4}], "percent_of_the_projected_states_within_0.1_eV_of_the_Fermi_level_in_r²SCAN": {"Al s": 1, "Al p": 10, "Nb s": 1, "Nb d": 33, "Ni s": 2, "Ni p": 2, "Ni d": 51}, "notes_on_the_results": {"doubts": ["In PBEsol the program warned that its phonons hadn't converged with their meshes.", "Its lattice has imaginary harmonic phonons at 295 K in r²SCAN, PBEsol, RPBE and r²SCAN with spin–orbit coupling, of up to 6.6i meV. Whether the real crystal keeps this structure wasn't calculated.", "In HSE06 the program warned of a possible lower state, with a gap or unpaired spins, though true metals can get that warning too. A search of the primitive cell found none."]}, "run_times": ["r²SCAN relaxation of the crystal, with a search for lower electronic states, in the DFT code (4 atoms): 35 s on 32 vCPUs (AMD EPYC).", "PBEsol relaxation of the crystal, with a search for lower electronic states, in the DFT code (4 atoms): 36 s on 32 vCPUs (AMD EPYC).", "RPBE relaxation of the crystal, with a search for lower electronic states, in the DFT code (4 atoms): 18 s on 32 vCPUs (AMD EPYC).", "r²SCAN Fermi surface, in the DFT code (4 atoms): 16 s on 16 vCPUs (AMD EPYC).", "PBEsol Fermi surface, in the DFT code (4 atoms): 11 s on 16 vCPUs (AMD EPYC).", "RPBE Fermi surface, in the DFT code (4 atoms): 10 s on 16 vCPUs (AMD EPYC).", "r²SCAN with spin–orbit coupling Fermi surface, in the DFT code (4 atoms): 18 s on 16 vCPUs (AMD EPYC).", "LAK Fermi surface, in the DFT code (4 atoms): 14 s on 16 vCPUs (AMD EPYC).", "TASK Fermi surface, in the DFT code (4 atoms): 13 s on 16 vCPUs (AMD EPYC).", "HSE06 Fermi surface, in the DFT code (4 atoms): 22 s on 16 vCPUs (AMD EPYC).", "HSE06 Fermi surface after a search for lower electronic states, in the DFT code (4 atoms): 88 s on 16 vCPUs (AMD EPYC)."]}